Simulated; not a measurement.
{"material": "R32 Ga₇Te₁₀(01-12) on F-43m BeS(110)", "family": "junctions of semiconductors and insulators", "design": {"substrate": "BeS", "film": "Ga7Te10", "fit": 1}, "method": "One abrupt interface between two stoichiometric slabs in vacuum, at 0 K, with the film strained to the substrate. Indices are on the axes of each space group's standard setting. Each crystal was relaxed beforehand in r²SCAN+rVV10 in VASP. The learned potential PET-MAD ranked its faces and endings, and with D3 chose the arrangement, and but for magnetic metals and some other magnets set the film's thinning and inner displacements and each slab's far face, which DFT holds as they are. r²SCAN+rVV10 in our DFT code (PAW, 480 eV, dipole correction) relaxed up to 6 Å on each side of the interface, and the same atoms of each slab alone, for up to three pairs of endings. The values are those of the pair with the highest work of separation less the cost of its two cuts, which is the potential's less what the bare slabs gain in DFT. Band edges are those of the unstrained bulk crystals in HSE06, plus any spin–orbit shift from r²SCAN in VASP, lined up by the atoms' potentials in each slab's middle, and followed to the interface along any field there.", "check_against_measurements": {"summary": "The valence offsets were compared with published measurements on 103 pairs, whatever face was measured, and the conduction offsets on 40, many of them derived from measured gaps. They were 0.91 and 0.93 eV off (root mean square). Half of the valence offsets were within 0.38 eV, but 19 missed by over 1 eV, and the worst by 3.9 eV. Sorted afterwards, those with a face that is said to be made neutral by a partly filled plane, or with a warning of a field, did no better than predicting no change, and those with a gap of over 6 eV were about 1.2 eV off. The work and the dipole are unchecked. About a fifth of the library was added after this comparison: most of its magnets, ordered alloys and semimetals, every crystal of over 24 atoms, and those with Pr, Nd or a noble gas.", "properties": {"valence offset": {"bar": "missed, with a mean error in a change of 0.92 eV, against a bar of 0.35 and 1.76 for predicting no change", "least_change_taken_as_resolved": "0.95 eV"}, "conduction offset": {"bar": "missed, with a mean error in a change of 0.70 eV, against a bar of 0.35 and 1.42 for predicting no change", "least_change_taken_as_resolved": "0.95 eV"}}}, "known_limit": "Our DFT code often warns that a k-mesh, which is shifted off Γ, lacks the crystal's symmetry. For 107 bulk crystals with that warning, the HSE06 gaps were within 0.1 eV of VASP's. Its effect on the slabs is untested.", "warnings": ["Only those faces of Ga₇Te₁₀ that have small cells were tried, so it may have one of lower energy.", "Nothing tests how far the two crystals would react in time, or whether this interface could be grown. Other faces, endings or oxygen contents can give very different values."], "caution": "Some of these results are doubtful; see the notes after them.", "substrate": {"formula": "BeS", "space_group": "F-43m", "lattice_lengths_A": [4.865, 4.865, 4.865], "face": "(110)", "cells_in_the_ending": 1, "outer_planes_before_relaxing": "BeS, BeS at 1.7 Å", "on_the_relaxed_bare_face": "each element's outermost atom lies at a depth of 0.0 Å for S and 0.5 Å for Be", "hse06_gap_eV": 4.08, "r2scan_rvv10_gap_without_spin_orbit_coupling_eV": 3.53, "spin_orbit_coupling_included": false, "bare_ionisation_energy_eV": 7.18, "bare_electron_affinity_eV": 3.1}, "film": {"formula": "Ga7Te10", "space_group": "R32", "lattice_lengths_A": [14.383, 14.383, 17.891], "face": "(01-12)", "cells_in_the_ending": 1, "outer_planes_before_relaxing": "Te, Ga₂Te at 0.7 Å, GaTe at 1.1 Å, Te₂ at 1.6 Å (the cut goes through a plane of Te₂, and leaves it partly filled, with Te)", "on_the_relaxed_bare_face": "each element's outermost atom lies at a depth of 0.0 Å for Te and 0.6 Å for Ga", "note": "The lattice lengths are the unstrained crystal's, and the bare levels the strained film's.", "hse06_gap_eV": 1.49, "r2scan_rvv10_gap_without_spin_orbit_coupling_eV": 1.15, "spin_orbit_coupling_included": true, "bare_ionisation_energy_eV": 5.37, "bare_electron_affinity_eV": 3.88}, "fit": "1 cell of Ga₇Te₁₀(01-12) on 9 of BeS(110), with [01-1-1] along [1-1-4], in 150.6 Å² and 334 atoms; the film is strained by +1.5% and +0.9% in the plane and −0.4% along its normal", "values": {"valence_offset_eV": 1.88, "conduction_offset_eV": -0.71, "work_of_separation_J_per_m2": 0.29, "shortest_distance_across_A": 2.45, "interface_dipole_eV": 0.07, "alignment": "straddling (type I), with the lower conduction edge in Ga₇Te₁₀ and the higher valence edge in Ga₇Te₁₀"}, "standard_errors": {"valence_offset_eV": 0.11, "conduction_offset_eV": 0.11, "interface_dipole_eV": 0.11}, "definitions": {"valence_offset_eV": "The film's valence edge less the substrate's.", "conduction_offset_eV": "The film's conduction edge less the substrate's.", "work_of_separation_J_per_m2": "The energy to part the interface into two relaxed slabs, with the film still strained.", "shortest_distance_across_A": "The shortest distance between an atom of the substrate and one of the film.", "interface_dipole_eV": "How far joining raises the film's levels against the substrate's, from where a common vacuum level puts them.", "standard_errors": "Rough allowances for tied endings, a field in a slab, charge in r²SCAN's bands or a semimetal's gap on the k-mesh. They aren't statistical, and leave out the method's own error."}, "search": ["the learned potential PET-MAD, with D3's dispersion, relaxed 32 placings, and has a work of separation of 0.32 J/m² for this one", "BeS ends, before relaxing and in one cell of its face, in BeS, BeS at 1.7 Å", "Ga₇Te₁₀ ends, before relaxing and in one cell of its face, in Te, Ga₂Te at 0.7 Å, GaTe at 1.1 Å, Te₂ at 1.6 Å (the cut goes through a plane of Te₂, and leaves it partly filled, with Te)", "Ga₇Te₁₀ is chiral, and the search may have laid it in either hand"], "other_endings": [], "bonding": "shortest distance across 2.45 Å (Te–Be, the film's atom first); contacts within 1.17 times their covalent radii and 0.7 Å of both atoms' shortest: Te–Be 0.7 per nm² at 2.45 Å, Ga–S 1.3 per nm² at 2.50–2.52 Å", "structure": {"cell_A": [[3.44, 9.729, 0.0], [-13.76, 4.865, 0.0], [0.0, 0.0, 61.44]], "symbols": "Be S Be S Be S Be S Be S Be S Be S Be S Be S Be S Be S Be S Be S Be S Be S Be S Be S Be S Be S Be S Be S Be S Be S Be S Be S Be S Be S Be S Be S Be S Be S Be S Be S Be S Be S Be S Be S Be S Be S Be S Be S Be S Be S Be S Be S Be S Be S Be S Be S Be S Be S Be S Be S Be S Be S Be S Be S Be S Be S Be S Be S Be S Be S Be S Be S Be S Be S Be S Be S Be S Be S Be S Be S Be S Be S Be S Be S Be S Be S Be S Be S Be S Be S Be S Be S Be S Be S Be S Be S Be S Be S Be S Be S Be S Be S Be S Be S Be S Be S Te Ga Ga Te Ga Te Te Te Te Ga Te Te Te Ga Te Ga Ga Ga Ga Te Ga Te Te Te Ga Te Te Te Te Ga Te Ga Ga Te Te Ga Ga Te Ga Te Te Te Te Ga Te Te Te Ga Te Ga Ga Ga Ga Te Ga Te Te Te Ga Te Te Te Te Ga Te Ga Ga Te Te Ga Ga Te Ga Te Te Te Te Ga Te Te Te Ga Te Ga Ga Ga Ga Te Ga Te Te Te Ga Te Te Te Te Ga Te Ga Ga Te Te Ga Ga Te Ga Te Te Te Te Ga Te Te Te Ga Te Ga Ga Ga Ga Te Ga Te Te Te Ga Te Te Te Te Ga Te Ga Ga Te", "substrate_atoms": 198, "positions_from_the_learned_potential_A": [[-10.32, 4.53, 7.33], [-8.6, 8.45, 6.84], [-8.6, 7.3, 8.59], [-10.32, 6.08, 8.65], [-10.32, 4.86, 10.38], [-8.6, 8.51, 10.35], [-8.6, 7.3, 12.07], [-10.32, 6.08, 12.07], [-10.32, 4.86, 13.79], [-8.6, 8.51, 13.79], [-8.6, 7.3, 15.51], [-10.32, 6.08, 15.51], [-10.32, 4.86, 17.23], [-8.6, 8.51, 17.23], [-8.6, 7.3, 18.95], [-10.32, 6.08, 18.95], [-10.33, 4.88, 20.65], [-8.6, 8.53, 20.69], [-8.6, 7.27, 22.37], [-10.33, 6.12, 22.4], [-10.32, 4.56, 23.71], [-8.54, 8.57, 24.11], [-10.32, 9.39, 7.33], [-8.6, 13.32, 6.84], [-8.6, 12.16, 8.59], [-10.32, 10.95, 8.65], [-10.32, 9.73, 10.38], [-8.6, 13.37, 10.35], [-8.6, 12.16, 12.07], [-10.32, 10.95, 12.07], [-10.32, 9.73, 13.79], [-8.6, 13.38, 13.79], [-8.6, 12.16, 15.51], [-10.32, 10.95, 15.51], [-10.32, 9.73, 17.23], [-8.6, 13.38, 17.23], [-8.6, 12.16, 18.95], [-10.32, 10.95, 18.95], [-10.33, 9.75, 20.66], [-8.61, 13.39, 20.68], [-8.61, 12.2, 22.44], [-10.33, 10.98, 22.4], [-10.35, 9.57, 23.86], [-8.6, 13.36, 24.18], [-6.88, 4.53, 7.33], [-5.16, 8.45, 6.84], [-5.16, 7.3, 8.59], [-6.88, 6.08, 8.65], [-6.88, 4.86, 10.38], [-5.16, 8.51, 10.35], [-5.16, 7.3, 12.07], [-6.88, 6.08, 12.07], [-6.88, 4.86, 13.79], [-5.16, 8.51, 13.79], [-5.16, 7.3, 15.51], [-6.88, 6.08, 15.51], [-6.88, 4.86, 17.23], [-5.16, 8.51, 17.23], [-5.16, 7.3, 18.95], [-6.88, 6.08, 18.95], [-6.89, 4.85, 20.62], [-5.15, 8.52, 20.65], [-5.16, 7.27, 22.34], [-6.9, 6.09, 22.33], [-6.94, 4.57, 23.67], [-5.16, 8.39, 24.06], [-6.88, 9.39, 7.33], [-8.6, 3.59, 6.84], [-5.16, 12.16, 8.59], [-6.88, 10.95, 8.65], [-6.88, 9.73, 10.38], [-8.6, 3.64, 10.35], [-5.16, 12.16, 12.07], [-6.88, 10.95, 12.07], [-6.88, 9.73, 13.79], [-8.6, 3.65, 13.79], [-5.16, 12.16, 15.51], [-6.88, 10.95, 15.51], [-6.88, 9.73, 17.23], [-8.6, 3.65, 17.23], [-5.16, 12.16, 18.95], [-6.88, 10.95, 18.95], [-6.87, 9.74, 20.63], [-8.61, 3.65, 20.67], [-5.14, 12.19, 22.42], [-6.87, 11.0, 22.34], [-6.79, 9.45, 23.58], [-8.61, 3.6, 24.19], [-3.44, 4.53, 7.33], [-1.72, 8.45, 6.84], [-1.72, 7.3, 8.59], [-3.44, 6.08, 8.65], [-3.44, 4.86, 10.38], [-1.72, 8.51, 10.35], [-1.72, 7.3, 12.07], [-3.44, 6.08, 12.07], [-3.44, 4.86, 13.79], [-1.72, 8.51, 13.79], [-1.72, 7.3, 15.51], [-3.44, 6.08, 15.51], [-3.44, 4.86, 17.23], [-1.72, 8.51, 17.23], [-1.72, 7.3, 18.95], [-3.44, 6.08, 18.95], [-3.45, 4.82, 20.61], [-1.71, 8.51, 20.65], [-1.71, 7.24, 22.32], [-3.44, 6.04, 22.31], [-3.49, 4.59, 23.7], [-1.79, 8.31, 24.03], [-3.44, 9.39, 7.33], [-5.16, 3.59, 6.84], [-5.16, 2.43, 8.59], [-3.44, 10.95, 8.65], [-3.44, 9.73, 10.38], [-5.16, 3.64, 10.35], [-5.16, 2.43, 12.07], [-3.44, 10.95, 12.07], [-3.44, 9.73, 13.79], [-5.16, 3.65, 13.79], [-5.16, 2.43, 15.51], [-3.44, 10.95, 15.51], [-3.44, 9.73, 17.23], [-5.16, 3.65, 17.23], [-5.16, 2.43, 18.95], [-3.44, 10.95, 18.95], [-3.42, 9.73, 20.64], [-5.18, 3.63, 20.66], [-5.16, 2.45, 22.41], [-3.43, 10.96, 22.39], [-3.44, 9.33, 23.62], [-5.2, 3.69, 24.15], [-10.32, 14.26, 7.33], [-12.04, 8.45, 6.84], [-12.04, 7.3, 8.59], [0.0, 1.22, 8.65], [-10.32, 14.59, 10.38], [-12.04, 8.51, 10.35], [-12.04, 7.3, 12.07], [0.0, 1.22, 12.07], [-13.76, 4.86, 13.79], [-12.04, 8.51, 13.79], [-12.04, 7.3, 15.51], [0.0, 1.22, 15.51], [3.44, 9.73, 17.23], [-12.04, 8.51, 17.23], [-12.04, 7.3, 18.95], [0.0, 1.22, 18.95], [-0.01, 0.02, 20.65], [-12.03, 8.51, 20.69], [-12.05, 7.37, 22.48], [0.01, 1.26, 22.41], [-10.33, 14.28, 23.71], [-12.01, 8.5, 24.28], [-0.0, 4.53, 7.33], [1.72, 8.45, 6.84], [1.72, 7.3, 8.59], [0.0, 6.08, 8.65], [0.0, 4.86, 10.38], [1.72, 8.51, 10.35], [1.72, 7.3, 12.07], [0.0, 6.08, 12.07], [0.0, 4.86, 13.79], [1.72, 8.51, 13.79], [1.72, 7.3, 15.51], [0.0, 6.08, 15.51], [0.0, 4.86, 17.23], [1.72, 8.51, 17.23], [1.72, 7.3, 18.95], [0.0, 6.08, 18.95], [0.01, 4.86, 20.67], [1.72, 8.51, 20.68], [1.69, 7.33, 22.44], [0.01, 6.04, 22.42], [0.07, 4.79, 24.06], [1.7, 8.5, 24.15], [-0.0, 9.39, 7.33], [-1.72, 3.59, 6.84], [-1.72, 2.43, 8.59], [-3.44, 1.22, 8.65], [0.0, 9.73, 10.38], [-1.72, 3.64, 10.35], [-1.72, 2.43, 12.07], [-3.44, 1.22, 12.07], [0.0, 9.73, 13.79], [-1.72, 3.65, 13.79], [-1.72, 2.43, 15.51], [-3.44, 1.22, 15.51], [0.0, 9.73, 17.23], [-1.72, 3.65, 17.23], [-1.72, 2.43, 18.95], [-3.44, 1.22, 18.95], [0.0, 9.74, 20.65], [-1.72, 3.63, 20.7], [-1.74, 2.4, 22.42], [-0.02, 10.95, 22.38], [-0.11, 9.53, 23.93], [-1.73, 3.64, 24.27], [-4.2, 6.2, 54.6], [-8.83, 6.26, 53.5], [-0.51, 9.5, 53.76], [-11.42, 5.91, 53.78], [1.06, 3.18, 52.94], [-7.67, 4.01, 53.42], [-1.41, 3.2, 53.38], [2.35, 8.56, 53.01], [-7.82, 8.51, 53.12], [-5.38, 7.55, 52.87], [-4.22, 9.89, 52.3], [-1.35, 7.0, 52.21], [-7.97, 12.06, 51.69], [-1.56, 1.08, 51.8], [-11.39, 9.6, 51.37], [-11.35, 4.86, 51.25], [1.08, 7.16, 51.19], [-7.32, 4.71, 50.96], [-2.12, 9.08, 50.85], [-5.01, 5.9, 50.7], [-5.88, 11.02, 50.56], [-4.04, 1.49, 51.02], [-9.38, 6.18, 50.01], [0.35, 1.03, 49.89], [0.98, 3.59, 49.36], [-1.51, 4.48, 49.32], [-7.52, 2.71, 49.21], [-6.99, 9.2, 48.93], [1.4, 7.81, 48.68], [-5.15, 7.29, 48.47], [-2.79, 8.58, 48.3], [-9.28, 4.37, 48.07], [-0.86, 6.76, 48.07], [-11.03, 8.63, 47.47], [-8.1, 13.07, 47.44], [-1.94, 3.61, 46.84], [-7.02, 10.82, 46.84], [-4.59, 3.43, 46.61], [-5.59, 5.92, 46.45], [-0.82, 1.38, 46.23], [-8.22, 5.61, 45.97], [-4.6, 10.97, 45.71], [-1.0, 5.79, 45.59], [1.54, 4.98, 45.53], [-11.11, 12.22, 45.03], [-8.22, 9.44, 44.89], [-1.11, 9.56, 44.48], [-8.57, 3.48, 44.38], [-4.59, 6.99, 44.21], [-4.48, 2.4, 44.14], [-5.72, 9.37, 43.89], [-0.53, 2.13, 43.8], [-8.96, 11.62, 43.54], [-11.93, 8.16, 43.46], [0.94, 8.51, 43.31], [-10.84, 3.93, 43.21], [-2.52, 3.63, 42.81], [-6.51, 3.31, 42.65], [-5.9, 5.87, 42.16], [-8.39, 6.81, 42.09], [2.77, 9.91, 41.97], [-0.14, 6.66, 41.7], [-5.52, 10.14, 41.45], [-12.07, 9.62, 41.23], [-9.7, 10.91, 41.07], [-2.44, 1.84, 40.83], [-7.78, 9.09, 40.84], [-4.19, 6.1, 40.24], [-1.26, 10.54, 40.21], [-8.86, 5.94, 39.6], [-0.18, 8.29, 39.6], [-11.5, 5.76, 39.38], [-12.51, 8.25, 39.22], [-7.73, 3.71, 39.0], [-1.38, 3.07, 38.74], [2.25, 8.44, 38.47], [-7.92, 8.12, 38.36], [-5.38, 7.31, 38.29], [-4.27, 9.69, 37.8], [-1.37, 6.91, 37.65], [-8.03, 11.89, 37.25], [-1.72, 0.95, 37.14], [-11.5, 9.32, 36.98], [-11.39, 4.73, 36.9], [1.12, 6.84, 36.65], [-7.45, 4.46, 36.56], [-2.11, 9.08, 36.31], [-5.08, 5.62, 36.23], [-5.97, 10.84, 36.08], [-0.55, 11.13, 35.97], [-9.44, 5.96, 35.57], [-13.43, 5.64, 35.42], [0.94, 3.34, 34.93], [-1.54, 4.28, 34.85], [-4.15, 12.24, 34.74], [-7.06, 8.99, 34.46], [1.33, 7.6, 34.22], [-5.22, 7.09, 34.0], [-2.86, 8.37, 33.83], [-9.35, 4.17, 33.6], [-0.93, 6.56, 33.6], [-11.1, 8.43, 33.01], [-8.18, 12.87, 32.97], [-2.02, 3.4, 32.37], [-7.1, 10.62, 32.37], [-4.66, 3.23, 32.14], [-5.66, 5.72, 31.98], [-0.89, 1.18, 31.76], [-8.3, 5.4, 31.51], [-4.68, 10.76, 31.24], [-1.09, 5.61, 31.14], [1.44, 4.74, 31.1], [2.32, 7.08, 30.09], [-8.39, 9.28, 30.47], [-1.01, 9.42, 29.78], [-8.7, 3.26, 29.92], [-4.77, 6.82, 29.66], [-4.5, 2.27, 29.61], [-5.94, 9.22, 29.48], [-0.69, 1.97, 29.31], [-9.0, 11.51, 29.14], [-12.07, 7.99, 28.98], [0.1, 8.95, 27.46], [-7.51, 13.58, 28.81], [-2.54, 3.74, 28.45], [-6.65, 3.09, 28.15], [-6.66, 5.66, 28.32], [-8.8, 6.49, 27.31], [2.68, 9.99, 27.27], [-0.33, 6.43, 26.62], [-5.79, 9.93, 27.05], [1.67, 5.54, 27.92], [-9.82, 10.83, 26.63], [-2.24, 2.28, 26.27], [-8.08, 8.83, 26.54], [-0.97, 10.74, 25.89]], "relaxed_positions_A": [[-10.32, 4.53, 7.33], [-8.6, 8.45, 6.84], [-8.6, 7.3, 8.59], [-10.32, 6.08, 8.65], [-10.32, 4.86, 10.38], [-8.6, 8.51, 10.35], [-8.6, 7.3, 12.07], [-10.32, 6.08, 12.07], [-10.32, 4.86, 13.79], [-8.6, 8.51, 13.79], [-8.6, 7.3, 15.51], [-10.32, 6.08, 15.51], [-10.32, 4.86, 17.23], [-8.6, 8.51, 17.23], [-8.6, 7.3, 18.95], [-10.32, 6.08, 18.95], [-10.33, 4.88, 20.67], [-8.6, 8.52, 20.68], [-8.6, 7.28, 22.4], [-10.33, 6.12, 22.42], [-10.32, 4.58, 23.75], [-8.54, 8.57, 24.11], [-10.32, 9.39, 7.33], [-8.6, 13.32, 6.84], [-8.6, 12.16, 8.59], [-10.32, 10.95, 8.65], [-10.32, 9.73, 10.38], [-8.6, 13.37, 10.35], [-8.6, 12.16, 12.07], [-10.32, 10.95, 12.07], [-10.32, 9.73, 13.79], [-8.6, 13.38, 13.79], [-8.6, 12.16, 15.51], [-10.32, 10.95, 15.51], [-10.32, 9.73, 17.23], [-8.6, 13.38, 17.23], [-8.6, 12.16, 18.95], [-10.32, 10.95, 18.95], [-10.33, 9.75, 20.69], [-8.61, 13.38, 20.68], [-8.62, 12.2, 22.46], [-10.33, 10.97, 22.43], [-10.34, 9.66, 24.04], [-8.59, 13.37, 24.19], [-6.88, 4.53, 7.33], [-5.16, 8.45, 6.84], [-5.16, 7.3, 8.59], [-6.88, 6.08, 8.65], [-6.88, 4.86, 10.38], [-5.16, 8.51, 10.35], [-5.16, 7.3, 12.07], [-6.88, 6.08, 12.07], [-6.88, 4.86, 13.79], [-5.16, 8.51, 13.79], [-5.16, 7.3, 15.51], [-6.88, 6.08, 15.51], [-6.88, 4.86, 17.23], [-5.16, 8.51, 17.23], [-5.16, 7.3, 18.95], [-6.88, 6.08, 18.95], [-6.89, 4.85, 20.63], [-5.16, 8.51, 20.65], [-5.15, 7.26, 22.35], [-6.9, 6.08, 22.35], [-6.94, 4.6, 23.72], [-5.16, 8.39, 24.08], [-6.88, 9.39, 7.33], [-8.6, 3.59, 6.84], [-5.16, 12.16, 8.59], [-6.88, 10.95, 8.65], [-6.88, 9.73, 10.38], [-8.6, 3.64, 10.35], [-5.16, 12.16, 12.07], [-6.88, 10.95, 12.07], [-6.88, 9.73, 13.79], [-8.6, 3.65, 13.79], [-5.16, 12.16, 15.51], [-6.88, 10.95, 15.51], [-6.88, 9.73, 17.23], [-8.6, 3.65, 17.23], [-5.16, 12.16, 18.95], [-6.88, 10.95, 18.95], [-6.88, 9.73, 20.64], [-8.61, 3.65, 20.67], [-5.14, 12.19, 22.44], [-6.87, 11.0, 22.35], [-6.79, 9.46, 23.64], [-8.61, 3.6, 24.2], [-3.44, 4.53, 7.33], [-1.72, 8.45, 6.84], [-1.72, 7.3, 8.59], [-3.44, 6.08, 8.65], [-3.44, 4.86, 10.38], [-1.72, 8.51, 10.35], [-1.72, 7.3, 12.07], [-3.44, 6.08, 12.07], [-3.44, 4.86, 13.79], [-1.72, 8.51, 13.79], [-1.72, 7.3, 15.51], [-3.44, 6.08, 15.51], [-3.44, 4.86, 17.23], [-1.72, 8.51, 17.23], [-1.72, 7.3, 18.95], [-3.44, 6.08, 18.95], [-3.45, 4.82, 20.62], [-1.71, 8.5, 20.64], [-1.71, 7.23, 22.33], [-3.44, 6.04, 22.31], [-3.49, 4.61, 23.74], [-1.78, 8.31, 24.03], [-3.44, 9.39, 7.33], [-5.16, 3.59, 6.84], [-5.16, 2.43, 8.59], [-3.44, 10.95, 8.65], [-3.44, 9.73, 10.38], [-5.16, 3.64, 10.35], [-5.16, 2.43, 12.07], [-3.44, 10.95, 12.07], [-3.44, 9.73, 13.79], [-5.16, 3.65, 13.79], [-5.16, 2.43, 15.51], [-3.44, 10.95, 15.51], [-3.44, 9.73, 17.23], [-5.16, 3.65, 17.23], [-5.16, 2.43, 18.95], [-3.44, 10.95, 18.95], [-3.43, 9.73, 20.65], [-5.18, 3.63, 20.66], [-5.15, 2.44, 22.43], [-3.43, 10.95, 22.4], [-3.44, 9.35, 23.67], [-5.2, 3.69, 24.16], [-10.32, 14.26, 7.33], [-12.04, 8.45, 6.84], [-12.04, 7.3, 8.59], [0.0, 1.22, 8.65], [-10.32, 14.59, 10.38], [-12.04, 8.51, 10.35], [-12.04, 7.3, 12.07], [0.0, 1.22, 12.07], [-13.76, 4.86, 13.79], [-12.04, 8.51, 13.79], [-12.04, 7.3, 15.51], [0.0, 1.22, 15.51], [3.44, 9.73, 17.23], [-12.04, 8.51, 17.23], [-12.04, 7.3, 18.95], [0.0, 1.22, 18.95], [-0.01, 0.01, 20.67], [-12.03, 8.51, 20.7], [-12.05, 7.39, 22.51], [0.01, 1.26, 22.42], [-10.34, 14.3, 23.76], [-12.03, 8.52, 24.29], [-0.0, 4.53, 7.33], [1.72, 8.45, 6.84], [1.72, 7.3, 8.59], [0.0, 6.08, 8.65], [0.0, 4.86, 10.38], [1.72, 8.51, 10.35], [1.72, 7.3, 12.07], [0.0, 6.08, 12.07], [0.0, 4.86, 13.79], [1.72, 8.51, 13.79], [1.72, 7.3, 15.51], [0.0, 6.08, 15.51], [0.0, 4.86, 17.23], [1.72, 8.51, 17.23], [1.72, 7.3, 18.95], [0.0, 6.08, 18.95], [0.02, 4.85, 20.69], [1.72, 8.51, 20.68], [1.7, 7.33, 22.45], [0.01, 6.04, 22.42], [0.08, 4.86, 24.16], [1.69, 8.51, 24.15], [-0.0, 9.39, 7.33], [-1.72, 3.59, 6.84], [-1.72, 2.43, 8.59], [-3.44, 1.22, 8.65], [0.0, 9.73, 10.38], [-1.72, 3.64, 10.35], [-1.72, 2.43, 12.07], [-3.44, 1.22, 12.07], [0.0, 9.73, 13.79], [-1.72, 3.65, 13.79], [-1.72, 2.43, 15.51], [-3.44, 1.22, 15.51], [0.0, 9.73, 17.23], [-1.72, 3.65, 17.23], [-1.72, 2.43, 18.95], [-3.44, 1.22, 18.95], [0.01, 9.73, 20.66], [-1.71, 3.63, 20.7], [-1.74, 2.41, 22.44], [-0.02, 10.95, 22.38], [-0.11, 9.55, 23.96], [-1.74, 3.65, 24.27], [-4.19, 6.18, 54.6], [-8.82, 6.24, 53.5], [-0.49, 9.48, 53.76], [-11.41, 5.89, 53.79], [1.07, 3.16, 52.94], [-7.66, 3.99, 53.43], [-1.4, 3.18, 53.38], [2.36, 8.54, 53.01], [-7.81, 8.49, 53.12], [-5.37, 7.53, 52.88], [-4.21, 9.87, 52.3], [-1.34, 6.98, 52.21], [-7.95, 12.04, 51.69], [-1.55, 1.06, 51.8], [-11.38, 9.58, 51.37], [-11.34, 4.85, 51.25], [1.09, 7.14, 51.19], [-7.31, 4.69, 50.96], [-2.11, 9.06, 50.85], [-4.99, 5.88, 50.7], [-5.86, 11.0, 50.56], [-4.02, 1.47, 51.02], [-9.37, 6.16, 50.01], [0.36, 1.01, 49.89], [0.99, 3.57, 49.36], [-1.5, 4.46, 49.32], [-7.51, 2.69, 49.21], [-6.98, 9.18, 48.93], [1.41, 7.79, 48.69], [-5.14, 7.27, 48.47], [-2.78, 8.56, 48.3], [-9.27, 4.35, 48.07], [-0.85, 6.74, 48.07], [-11.02, 8.61, 47.48], [-8.09, 13.05, 47.44], [-1.93, 3.59, 46.84], [-7.01, 10.81, 46.84], [-4.57, 3.41, 46.61], [-5.58, 5.9, 46.45], [-0.8, 1.36, 46.23], [-8.21, 5.59, 45.98], [-4.58, 10.95, 45.71], [-0.99, 5.77, 45.59], [1.55, 4.96, 45.53], [-11.1, 12.2, 45.04], [-8.2, 9.42, 44.89], [-1.1, 9.54, 44.48], [-8.55, 3.46, 44.38], [-4.58, 6.97, 44.22], [-4.47, 2.38, 44.14], [-5.71, 9.35, 43.89], [-0.52, 2.11, 43.8], [-8.95, 11.6, 43.55], [-11.92, 8.14, 43.47], [0.96, 8.49, 43.31], [-10.82, 3.91, 43.21], [-2.51, 3.61, 42.81], [-6.5, 3.29, 42.65], [-5.89, 5.85, 42.16], [-8.38, 6.79, 42.09], [2.78, 9.89, 41.97], [-0.13, 6.64, 41.7], [-5.51, 10.12, 41.45], [-12.06, 9.6, 41.23], [-9.69, 10.89, 41.07], [-2.43, 1.82, 40.83], [-7.77, 9.07, 40.84], [-4.18, 6.08, 40.24], [-1.25, 10.52, 40.21], [-8.85, 5.92, 39.61], [-0.17, 8.27, 39.61], [-11.49, 5.74, 39.38], [-12.5, 8.23, 39.22], [-7.72, 3.69, 39.0], [-1.37, 3.05, 38.74], [2.26, 8.42, 38.48], [-7.9, 8.1, 38.36], [-5.37, 7.29, 38.29], [-4.25, 9.67, 37.8], [-1.36, 6.89, 37.65], [-8.02, 11.87, 37.25], [-1.71, 0.93, 37.14], [-11.49, 9.3, 36.98], [-11.38, 4.71, 36.9], [1.13, 6.82, 36.65], [-7.44, 4.44, 36.56], [-2.1, 9.06, 36.31], [-5.07, 5.6, 36.23], [-5.96, 10.82, 36.08], [-0.54, 11.11, 35.97], [-9.43, 5.94, 35.57], [-13.42, 5.62, 35.42], [0.95, 3.32, 34.93], [-1.53, 4.26, 34.86], [-4.14, 12.22, 34.74], [-7.05, 8.97, 34.47], [1.34, 7.58, 34.22], [-5.21, 7.07, 34.0], [-2.85, 8.36, 33.84], [-9.34, 4.15, 33.6], [-0.92, 6.54, 33.6], [-11.09, 8.41, 33.01], [-8.16, 12.85, 32.97], [-2.0, 3.38, 32.37], [-7.08, 10.6, 32.37], [-4.64, 3.21, 32.14], [-5.65, 5.7, 31.98], [-0.87, 1.16, 31.76], [-8.28, 5.38, 31.51], [-4.66, 10.73, 31.25], [-1.09, 5.59, 31.14], [1.43, 4.7, 31.11], [2.31, 7.04, 30.07], [-8.36, 9.24, 30.44], [-1.0, 9.38, 29.78], [-8.7, 3.23, 29.94], [-4.73, 6.81, 29.65], [-4.51, 2.25, 29.62], [-5.9, 9.22, 29.47], [-0.71, 1.95, 29.32], [-8.99, 11.49, 29.14], [-12.07, 7.96, 28.98], [0.12, 8.92, 27.46], [-7.5, 13.54, 28.78], [-2.56, 3.71, 28.47], [-6.65, 3.07, 28.17], [-6.67, 5.63, 28.44], [-8.72, 6.43, 27.24], [2.7, 9.94, 27.28], [-0.34, 6.39, 26.58], [-5.78, 9.97, 27.04], [1.66, 5.51, 27.92], [-9.87, 10.76, 26.54], [-2.21, 2.26, 26.29], [-8.06, 8.82, 26.57], [-0.97, 10.74, 25.93]], "largest_force_eV_per_A": 0.038}, "notes_on_the_results": {"warnings": ["The slab of Ga₇Te₁₀ carries a field, by which its levels are put 0.73 eV lower at the interface than in its middle. The values are less sure for that.", "Alone, the slab of Ga₇Te₁₀ has states deep in its gap, as a face that isn't fully reconstructed does. Its bare levels, the dipole and the work may therefore be far from a real surface's, and so may the line-up where the crystals hardly bond.", "The joined cell has next to no gap in r²SCAN, so the offsets depend on how the states there are filled.", "The joined cell has rearranged, moving an atom of Ga in Ga₇Te₁₀ by 1.7 Å, and another search could end elsewhere.", "Alone, the slab of Ga₇Te₁₀ has rearranged, moving an atom of Ga by 1.9 Å, much as in the joined cell. Its bare levels are that slab's, and the work is measured against it."]}, "run_times": ["structure search with the learned potential PET-MAD and D3 (334 atoms): 1,012 s on 16 vCPUs (AMD EPYC).", "r²SCAN+rVV10 potentials and edges of a bulk crystal in our DFT code, 2 runs (2 to 34 atoms): 4 to 32 s each on 16 vCPUs (AMD EPYC, Intel Xeon).", "HSE06 band edges of a bulk crystal in our DFT code (2 atoms): 6 s on 16 vCPUs (AMD EPYC).", "HSE06 band edges of a bulk crystal in our DFT code (34 atoms): 57 s on 60 vCPUs (AMD EPYC).", "r²SCAN+rVV10 relaxation of a slab in our DFT code, 3 runs (136 to 334 atoms): 100 to 2,564 s each on 16 vCPUs (AMD EPYC, Intel Xeon).", "r²SCAN+rVV10 single point of a slab in our DFT code, 3 runs (136 to 334 atoms): 56 to 874 s each on 16 vCPUs (AMD EPYC, Intel Xeon)."]}